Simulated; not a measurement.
{"formula": "V5Zn", "space_group": "Cmmm", "property": "Bader charges", "method": {"name": "r²SCAN, with Bader's analysis of the density", "program": "our DFT code", "known_error": "In our tests on over 100 crystals, our DFT code's and VASP's mean charges of an element differed by 0.01 e in the median, and by about 0.3 e at most, in perchlorates, where our DFT code's match a calculation with all the electrons."}, "notes": ["Sites are numbered by element in the order of the structure's list, and are given only where an element's atoms differ by 0.05 e or more.", "A Bader charge is not an oxidation state: in a salt it's usually smaller, and in an alloy it also counts how the atoms share the space.", "Our own script averages the atoms' charges, and gives any maximum of the density on a bond between two like atoms of a non-metal or metalloid to those atoms.", "Electrons between the atoms, as in an electride, count as an atom's unless the density has a maximum there."], "structure": {"cell": {"a": 3.071, "b": 4.003, "c": 12.988}, "sites": [["V", "2a", 0, 0, 0], ["V", "4k", 0, 0, 0.331], ["V", "4l", 0, 0.5, 0.1684], ["Zn", "2c", 0.5, 0, 0.5]], "relaxed_in": "r²SCAN", "starting_structure": "a guess, made by putting other elements into another crystal's structure, and relaxing or resizing it with learned potentials"}, "values": {"mean_charges_e": {"V": 0.1, "Zn": -0.51}, "charges_of_unlike_sites_e": {"V1": -0.02, "V2": 0.19, "V3": 0.08}, "mean_basin_volumes_Å3": {"V": 13.0, "Zn": 14.8}}, "ground_state": {"method": "r²SCAN", "program": "our DFT code", "energy_above_hull_meV_per_atom": 10, "magnetic_order": "none"}, "run_times": {"this_property": ["Our DFT code, r²SCAN single point with Bader charges (6 atoms, 1,024 k-points): 36 s on 4 vCPUs (AMD EPYC)."]}}